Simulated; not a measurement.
{"formula": "RaTiF6", "space_group": "R-3m", "property": "effective masses", "method": {"name": "r²SCAN without spin–orbit coupling or phonons, as the bare bands' conductivity masses, averaged over each edge's carriers at 300 K", "program": "The DFT code and BoltzTraP2 26.3.1"}, "notes": ["A carrier's mass is the harmonic mean over directions.", "The distance to the next band is the least at one k-point, among the states within 0.1 eV of the edge.", "Coordinates of k are in the reciprocal axes of the conventional cell.", "The remaining notes are on the crystal's structure and ground state.", "Rough estimates, from structures that learned potentials relaxed, put some other structures of this formula higher, and DFT didn't calculate them.", "Nearly all the compounds of Ra from which the hull is built are copies of like elements' compounds, so a missing competing phase is likelier than usual.", "The gap of a halide in r²SCAN is typically 25 to 35% too narrow, by our tests."], "caution": "Some of these results are doubtful; see the notes after them.", "values": {"electron_mass_mₑ": 15, "electron_masses_by_direction_mₑ": {"in the ab plane": 14, "along c": 15}, "electron_density_of_states_mass_mₑ": 17, "effective_density_of_conduction_states_at_300_K_per_cm3": 1.7e+21, "conduction_bottom_at": "zone-boundary point k = (0.5, 0.5, 0)", "distance_to_the_next_conduction_band_eV": 0.0, "hole_mass_mₑ": 3.6, "hole_masses_by_direction_mₑ": {"in the ab plane": 2.7, "along c": 10}, "hole_density_of_states_mass_mₑ": 4.2, "effective_density_of_valence_states_at_300_K_per_cm3": 2.1e+20, "valence_top_at": "Γ", "distance_to_the_next_valence_band_eV": 0.27}, "structure": {"cell": {"a": 7.537, "c": 7.375}, "sites": [["Ra", "3a", 0, 0, 0], ["Ti", "3b", 0, 0, 0.5], ["F", "18h", 0.1146, 0.8854, 0.6526]], "relaxed_in": "r²SCAN", "starting_structure": "a guess, made by putting other elements into another crystal's structure, with its cell estimated from like compounds, by learned potentials and a fit to DFT's volumes"}, "ground_state": {"method": "r²SCAN", "program": "dft", "energy_above_hull_meV_per_atom": 0, "magnetic_order": "none"}, "notes_on_the_results": {"on_the_method": {"known_error": "We have no test on bands as narrow as its electrons' and holes', whose masses depend strongly on the functional, and whose real carriers often hop as small polarons."}}, "run_times": {"this_property": ["r²SCAN single point with band energies, 2 runs (8 atoms, 108 k-points): 13 s (bands at 72 k-points) and 27 s (bands at 226 k-points) on 4 vCPUs (Intel Xeon).", "r²SCAN single point with band energies, 2 runs (8 atoms, 108 k-points, bands at 320 k-points): 7 to 8 s each on 16 vCPUs (Intel Xeon).", "BoltzTraP2, band interpolation and Boltzmann transport (8 atoms, 6 bands, 258 irreducible k-points): 6 s on 4 vCPUs (Intel Xeon).", "Together these used 7.1 vCPU-minutes."]}}